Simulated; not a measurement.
{"material": "Pca2₁ HfO₂(100) on Fm-3m Rb₂TeCl₆(100)", "family": "junctions of semiconductors and insulators", "design": {"substrate": "Rb2TeCl6", "film": "HfO2 Pca2_1", "fit": 1}, "method": "One abrupt interface between two stoichiometric slabs in vacuum, at 0 K, with the film strained to the substrate. Indices are on the axes of each space group's standard setting. Each crystal was relaxed beforehand in r²SCAN+rVV10 in VASP. The learned potential PET-MAD ranked its faces and endings, and with D3 chose the arrangement, and but for magnetic metals and some other magnets set the film's thinning and inner displacements and each slab's far face, which DFT holds as they are. r²SCAN+rVV10 in our DFT code (PAW, 480 eV, dipole correction) relaxed up to 6 Å on each side of the interface, and the same atoms of each slab alone, for up to three pairs of endings. The values are those of the pair with the highest work of separation less the cost of its two cuts, which is the potential's less what the bare slabs gain in DFT. Band edges are those of the unstrained bulk crystals in HSE06, plus any spin–orbit shift from r²SCAN in VASP, lined up by the atoms' potentials in each slab's middle, and followed to the interface along any field there.", "check_against_measurements": {"summary": "The valence offsets were compared with published measurements on 103 pairs, whatever face was measured, and the conduction offsets on 40, many of them derived from measured gaps. They were 0.91 and 0.93 eV off (root mean square). Half of the valence offsets were within 0.38 eV, but 19 missed by over 1 eV, and the worst by 3.9 eV. Sorted afterwards, those with a face that is said to be made neutral by a partly filled plane, or with a warning of a field, did no better than predicting no change, and those with a gap of over 6 eV were about 1.2 eV off. The work and the dipole are unchecked. About a fifth of the library was added after this comparison: most of its magnets, ordered alloys and semimetals, every crystal of over 24 atoms, and those with Pr, Nd or a noble gas.", "properties": {"valence offset": {"bar": "missed, with a mean error in a change of 0.92 eV, against a bar of 0.35 and 1.76 for predicting no change", "least_change_taken_as_resolved": "0.95 eV"}, "conduction offset": {"bar": "missed, with a mean error in a change of 0.70 eV, against a bar of 0.35 and 1.42 for predicting no change", "least_change_taken_as_resolved": "0.95 eV"}}}, "known_limit": "Our DFT code often warns that a k-mesh, which is shifted off Γ, lacks the crystal's symmetry. For 107 bulk crystals with that warning, the HSE06 gaps were within 0.1 eV of VASP's. Its effect on the slabs is untested.", "warnings": ["Nothing tests how far the two crystals would react in time, or whether this interface could be grown. Other faces, endings or oxygen contents can give very different values."], "caution": "Some of these results are doubtful; see the notes after them.", "substrate": {"formula": "Rb2TeCl6", "space_group": "Fm-3m", "lattice_lengths_A": [10.144, 10.144, 10.144], "face": "(100)", "cells_in_the_ending": 1, "outer_planes_before_relaxing": "RbCl, TeCl₄ at 2.5 Å (the cut goes through a plane of Rb₂Cl₂, and leaves it partly filled, with RbCl)", "on_the_relaxed_bare_face": "each element's outermost atom lies at a depth of 0.0 Å for Cl, 0.6 Å for Rb and 2.6 Å for Te", "hse06_gap_eV": 3.07, "r2scan_rvv10_gap_without_spin_orbit_coupling_eV": 2.66, "spin_orbit_coupling_included": true, "bare_ionisation_energy_eV": 5.7, "bare_electron_affinity_eV": 2.63}, "film": {"formula": "HfO2", "space_group": "Pca2_1", "lattice_lengths_A": [5.223, 5.015, 5.037], "face": "(100)", "cells_in_the_ending": 1, "outer_planes_before_relaxing": "O, O at 0.5 Å, Hf at 1.1 Å, Hf at 1.4 Å (the cut goes through a plane of O₂, and leaves it partly filled, with O)", "on_the_relaxed_bare_face": "each element's outermost atom lies at a depth of 0.0 Å for O and 0.9 Å for Hf", "note": "The lattice lengths are the unstrained crystal's, and the bare levels the strained film's.", "hse06_gap_eV": 6.04, "r2scan_rvv10_gap_without_spin_orbit_coupling_eV": 4.95, "spin_orbit_coupling_included": true, "bare_ionisation_energy_eV": 8.76, "bare_electron_affinity_eV": 2.72}, "fit": "2 cells of HfO₂(100) on 1 of Rb₂TeCl₆(100), with [01-1] along [011], in 51.4 Å² and 120 atoms; the film is strained by +1.1% and +0.7% in the plane and −0.4% along its normal", "values": {"valence_offset_eV": -0.85, "conduction_offset_eV": 2.12, "work_of_separation_J_per_m2": 0.38, "shortest_distance_across_A": 2.8, "interface_dipole_eV": 2.21, "alignment": "straddling (type I), with the lower conduction edge in Rb₂TeCl₆ and the higher valence edge in Rb₂TeCl₆"}, "standard_errors": {}, "definitions": {"valence_offset_eV": "The film's valence edge less the substrate's.", "conduction_offset_eV": "The film's conduction edge less the substrate's.", "work_of_separation_J_per_m2": "The energy to part the interface into two relaxed slabs, with the film still strained.", "shortest_distance_across_A": "The shortest distance between an atom of the substrate and one of the film.", "interface_dipole_eV": "How far joining raises the film's levels against the substrate's, from where a common vacuum level puts them."}, "search": ["the learned potential PET-MAD, with D3's dispersion, relaxed 32 placings, and has a work of separation of 0.40 J/m² for this one", "Rb₂TeCl₆ ends, before relaxing and in one cell of its face, in RbCl, TeCl₄ at 2.5 Å (the cut goes through a plane of Rb₂Cl₂, and leaves it partly filled, with RbCl)", "HfO₂ ends, before relaxing and in one cell of its face, in O, O at 0.5 Å, Hf at 1.1 Å, Hf at 1.4 Å (the cut goes through a plane of O₂, and leaves it partly filled, with O)"], "other_endings": [], "bonding": "shortest distance across 2.80 Å (Hf–Cl, the film's atom first); contacts within 1.17 times their covalent radii and 0.7 Å of both atoms' shortest: Hf–Cl 3.9 per nm² at 2.80–2.93 Å, O–Rb 5.8 per nm² at 3.00–3.32 Å, Hf–Rb 1.9 per nm² at 3.58 Å", "structure": {"cell_A": [[7.173, 0.0, 0.0], [0.0, 7.173, 0.0], [0.0, 0.0, 53.76]], "symbols": "Cl Rb Te Cl Cl Cl Cl Cl Rb Rb Cl Te Cl Cl Cl Cl Cl Rb Rb Cl Te Cl Cl Cl Cl Cl Rb Rb Cl Te Cl Cl Cl Cl Rb Cl O O Hf Hf O O O O Hf Hf O O O O Hf Hf O O O O Hf Hf O O O O Hf Hf O O O O Hf Hf O O O O Hf Hf O O O O Hf Hf O O O O Hf Hf O O O O Hf Hf O O O O Hf Hf O O O O Hf Hf O O O O Hf Hf O O O O Hf Hf O O", "substrate_atoms": 36, "positions_from_the_learned_potential_A": [[3.58, 3.59, 6.95], [3.58, 0.0, 7.55], [3.59, 3.59, 9.55], [1.8, 5.4, 9.66], [5.37, 1.77, 9.65], [1.8, 1.77, 9.65], [5.37, 5.4, 9.65], [7.17, 7.17, 12.17], [0.0, 3.58, 12.13], [3.59, 7.17, 12.22], [3.59, 3.58, 12.09], [0.0, -0.0, 14.72], [5.38, 1.8, 14.72], [1.8, 5.38, 14.72], [5.38, 5.38, 14.72], [1.8, 1.8, 14.72], [3.59, 3.59, 17.26], [3.59, -0.0, 17.26], [7.17, 3.59, 17.26], [0.0, -0.0, 17.27], [3.59, 3.59, 19.8], [1.79, 5.38, 19.8], [5.38, 1.79, 19.8], [1.79, 1.79, 19.8], [5.38, 5.38, 19.8], [0.03, 7.13, 22.46], [0.01, 3.57, 22.27], [3.59, 7.15, 22.38], [3.58, 3.59, 22.34], [0.0, 7.17, 24.9], [5.41, 1.78, 24.69], [1.78, 5.37, 24.81], [5.41, 5.37, 24.75], [1.78, 1.78, 24.73], [7.15, 3.52, 27.01], [7.01, 0.25, 27.73], [3.41, 3.72, 46.81], [3.34, 0.29, 46.63], [5.24, 0.19, 45.88], [1.55, 0.18, 45.71], [4.82, 5.64, 45.02], [5.16, 1.89, 44.8], [6.93, 0.09, 44.23], [2.96, 0.29, 43.91], [3.35, 5.51, 43.31], [3.42, 2.03, 42.99], [5.07, 6.12, 42.41], [1.72, 5.67, 42.02], [3.51, 3.9, 41.68], [3.26, 0.79, 41.24], [5.25, 0.24, 40.69], [1.54, 0.12, 40.36], [4.57, 5.68, 39.82], [5.05, 1.83, 39.32], [6.84, 0.04, 39.14], [2.78, 0.31, 38.63], [3.33, 5.5, 38.09], [3.45, 2.03, 37.76], [5.05, 6.17, 37.22], [1.73, 5.69, 36.72], [3.52, 3.89, 36.54], [3.26, 0.79, 36.03], [5.25, 0.24, 35.49], [1.54, 0.12, 35.16], [4.57, 5.68, 34.62], [5.06, 1.86, 34.18], [6.83, 0.06, 33.83], [2.85, 0.3, 33.44], [3.3, 5.5, 32.88], [3.42, 2.0, 32.54], [5.05, 5.77, 31.9], [1.68, 5.8, 31.62], [3.41, 3.88, 31.22], [3.32, 0.72, 30.71], [5.22, 0.8, 29.92], [1.57, 0.09, 29.9], [4.89, 6.08, 29.2], [5.13, 2.64, 29.06], [7.0, 0.13, 46.81], [6.93, 3.87, 46.63], [1.65, 3.78, 45.88], [5.14, 3.77, 45.71], [1.23, 2.05, 45.02], [1.58, 5.48, 44.8], [3.34, 3.68, 44.23], [6.55, 3.88, 43.91], [6.94, 1.92, 43.31], [7.0, 5.62, 42.99], [1.48, 2.53, 42.41], [5.3, 2.09, 42.02], [7.1, 0.31, 41.68], [6.84, 4.37, 41.24], [1.66, 3.82, 40.69], [5.13, 3.7, 40.36], [0.99, 2.1, 39.82], [1.46, 5.42, 39.32], [3.26, 3.63, 39.14], [6.37, 3.89, 38.63], [6.92, 1.91, 38.09], [7.04, 5.62, 37.76], [1.46, 2.58, 37.22], [5.32, 2.1, 36.72], [7.11, 0.31, 36.54], [6.84, 4.37, 36.03], [1.66, 3.82, 35.49], [5.13, 3.7, 35.16], [0.99, 2.1, 34.62], [1.46, 5.44, 34.16], [3.25, 3.62, 33.88], [6.44, 3.89, 33.45], [6.9, 1.95, 32.87], [7.01, 5.62, 32.53], [1.45, 2.45, 31.97], [5.26, 2.02, 31.66], [7.01, 0.3, 30.97], [6.9, 4.3, 30.78], [1.6, 3.79, 30.22], [5.04, 4.38, 30.12], [1.51, 2.11, 29.23], [1.8, 5.43, 29.06]], "relaxed_positions_A": [[3.58, 3.59, 6.95], [3.58, 0.0, 7.55], [3.59, 3.59, 9.55], [1.8, 5.4, 9.66], [5.37, 1.77, 9.65], [1.8, 1.77, 9.65], [5.37, 5.4, 9.65], [7.17, 7.17, 12.17], [0.0, 3.58, 12.13], [3.59, 7.17, 12.22], [3.59, 3.58, 12.09], [0.0, 0.0, 14.72], [5.38, 1.8, 14.72], [1.8, 5.38, 14.72], [5.38, 5.38, 14.72], [1.8, 1.8, 14.72], [3.59, 3.59, 17.26], [3.59, 0.0, 17.26], [7.17, 3.59, 17.26], [0.0, 0.0, 17.27], [3.59, 3.59, 19.8], [1.79, 5.38, 19.8], [5.38, 1.79, 19.8], [1.79, 1.79, 19.8], [5.38, 5.38, 19.8], [0.02, 7.14, 22.45], [0.01, 3.58, 22.32], [3.59, 7.16, 22.4], [3.58, 3.6, 22.32], [-0.0, 7.17, 24.89], [5.4, 1.79, 24.7], [1.78, 5.38, 24.8], [5.4, 5.37, 24.77], [1.78, 1.79, 24.73], [7.17, 3.52, 27.02], [7.03, 0.24, 27.69], [3.41, 3.72, 46.79], [3.34, 0.29, 46.61], [5.23, 0.19, 45.86], [1.55, 0.18, 45.69], [4.82, 5.64, 45.0], [5.16, 1.89, 44.78], [6.93, 0.09, 44.21], [2.96, 0.29, 43.89], [3.35, 5.51, 43.29], [3.41, 2.03, 42.98], [5.06, 6.12, 42.39], [1.71, 5.67, 42.0], [3.51, 3.9, 41.66], [3.25, 0.78, 41.22], [5.24, 0.23, 40.67], [1.54, 0.12, 40.34], [4.57, 5.68, 39.8], [5.05, 1.83, 39.3], [6.84, 0.04, 39.12], [2.78, 0.3, 38.61], [3.33, 5.5, 38.08], [3.45, 2.03, 37.74], [5.05, 6.16, 37.2], [1.73, 5.68, 36.7], [3.52, 3.89, 36.52], [3.25, 0.78, 36.02], [5.24, 0.23, 35.47], [1.54, 0.12, 35.14], [4.57, 5.68, 34.6], [5.05, 1.86, 34.16], [6.83, 0.06, 33.81], [2.84, 0.3, 33.42], [3.3, 5.49, 32.86], [3.42, 2.0, 32.53], [5.04, 5.79, 31.88], [1.68, 5.81, 31.6], [3.41, 3.88, 31.21], [3.33, 0.72, 30.7], [5.22, 0.8, 29.92], [1.58, 0.08, 29.89], [4.91, 6.07, 29.18], [5.15, 2.63, 29.05], [6.99, 0.13, 46.79], [6.92, 3.87, 46.61], [1.65, 3.78, 45.86], [5.14, 3.77, 45.69], [1.23, 2.05, 45.0], [1.57, 5.48, 44.78], [3.34, 3.67, 44.21], [6.54, 3.88, 43.89], [6.94, 1.92, 43.29], [7.0, 5.61, 42.98], [1.48, 2.53, 42.39], [5.3, 2.09, 42.0], [7.09, 0.31, 41.66], [6.84, 4.37, 41.22], [1.66, 3.82, 40.67], [5.12, 3.7, 40.34], [0.98, 2.1, 39.8], [1.46, 5.42, 39.3], [3.25, 3.63, 39.12], [6.37, 3.89, 38.61], [6.92, 1.91, 38.08], [7.04, 5.61, 37.74], [1.46, 2.58, 37.2], [5.31, 2.1, 36.7], [7.11, 0.3, 36.52], [6.84, 4.37, 36.02], [1.66, 3.82, 35.47], [5.12, 3.7, 35.14], [0.98, 2.1, 34.6], [1.45, 5.43, 34.14], [3.25, 3.62, 33.87], [6.43, 3.89, 33.42], [6.9, 1.95, 32.86], [7.01, 5.62, 32.51], [1.45, 2.47, 31.96], [5.26, 2.03, 31.64], [7.01, 0.3, 30.95], [6.91, 4.31, 30.77], [1.6, 3.78, 30.21], [5.05, 4.37, 30.1], [1.5, 2.1, 29.22], [1.81, 5.43, 29.05]], "largest_force_eV_per_A": 0.011}, "notes_on_the_results": {"warnings": ["Rb₂TeCl₆'s bare levels, and so the dipole, are those of its partly filled plane, and may be far from a real surface's. So may the line-up, where the crystals hardly bond.", "HfO₂'s bare levels, and so the dipole, are those of its partly filled plane, and may be far from a real surface's. So may the line-up, where the crystals hardly bond."]}, "run_times": ["structure search with the learned potential PET-MAD and D3 (120 atoms): 228 s on 16 vCPUs (AMD EPYC).", "r²SCAN+rVV10 potentials and edges of a bulk crystal in our DFT code, 2 runs (9 to 12 atoms): 5 to 10 s each on 16 vCPUs (AMD EPYC, Intel Xeon).", "HSE06 band edges of a bulk crystal in our DFT code, 2 runs (9 to 12 atoms): 7 to 11 s each on 16 vCPUs (AMD EPYC).", "r²SCAN+rVV10 relaxation of a slab in our DFT code, 3 runs (36 to 120 atoms): 34 to 230 s each on 16 vCPUs (Intel Xeon).", "r²SCAN+rVV10 single point of a slab in our DFT code, 3 runs (36 to 120 atoms): 71 to 251 s each on 16 vCPUs (AMD EPYC, Intel Xeon)."]}